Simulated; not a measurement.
{"formula": "Li4CrWPo2O12", "space_group": "P1", "property": "Bader charges", "method": {"name": "r²SCAN, with Bader's analysis of the density", "program": "our DFT code", "known_error": "In our tests on over 100 crystals, our DFT code's and VASP's mean charges of an element differed by 0.01 e in the median, and by about 0.3 e at most, in perchlorates, where our DFT code's match a calculation with all the electrons."}, "notes": ["Sites are numbered by element in the order of the structure's list, and are given only where an element's atoms differ by 0.05 e or more.", "A Bader charge is not an oxidation state: in a salt it's usually smaller, and in an alloy it also counts how the atoms share the space.", "Our own script averages the atoms' charges, and gives any maximum of the density on a bond between two like atoms of a non-metal or metalloid to those atoms.", "The values leave out spin–orbit coupling.", "The remaining notes are on the crystal's structure and ground state.", "Nearly all the compounds of Po from which the hull is built are copies of like elements' compounds, so a missing competing phase is likelier than usual."], "caution": "The crystal's structure or ground state is in some doubt; see the notes after the results.", "structure": {"cell": {"a": 5.12, "b": 5.836, "c": 7.921, "alpha": 101.45, "beta": 90.87, "gamma": 90.59}, "sites": [["Li", "1a", 0, 0, 0], ["Li", "1a", 0.0052, 0.0052, 0.4892], ["Li", "1a", 0.4739, 0.574, 0.9897], ["Li", "1a", 0.4905, 0.7364, 0.4174], ["Cr", "1a", -0.014, 0.6161, 0.184], ["W", "1a", 0.4827, 0.1031, 0.7301], ["Po", "1a", -0.0178, 0.5715, 0.7022], ["Po", "1a", 0.5073, 0.1216, 0.2352], ["O", "1a", 0.1222, 0.6688, 0.944], ["O", "1a", 0.1835, 0.2696, 0.6284], ["O", "1a", 0.1517, 0.982, 0.2502], ["O", "1a", 0.301, 0.8296, 0.6212], ["O", "1a", 0.2884, 0.5422, 0.2254], ["O", "1a", 0.3405, 0.1387, 0.9389], ["O", "1a", 0.6311, 0.0748, 0.4726], ["O", "1a", 0.6347, 0.4173, 0.7745], ["O", "1a", 0.6968, 0.8303, 0.1116], ["O", "1a", 0.8469, 0.3753, 0.0867], ["O", "1a", 0.7832, 0.9653, 0.7725], ["O", "1a", 0.8548, 0.6552, 0.3767]], "relaxed_in": "r²SCAN", "starting_structure": "a guess, made by putting other elements into another crystal's structure, with its cell estimated from like compounds, by learned potentials and a fit to DFT's volumes"}, "values": {"mean_charges_e": {"Li": 0.9, "Cr": 2.23, "W": 3.12, "Po": 2.41, "O": -1.15}, "charges_of_unlike_sites_e": {"Po1": 2.46, "Po2": 2.37, "O1": -1.23, "O2": -1.26, "O3": -1.24, "O4": -1.26, "O5": -0.97, "O6": -1.13, "O7": -1.31, "O8": -1.23, "O9": -1.22, "O10": -0.83, "O11": -1.15, "O12": -0.96}, "mean_basin_volumes_Å3": {"Li": 3.0, "Cr": 6.3, "W": 8.9, "Po": 17.5, "O": 14.1}}, "ground_state": {"method": "r²SCAN", "program": "our DFT code", "energy_above_hull_meV_per_atom": 110, "magnetic_order": "none"}, "notes_on_the_results": {"notes": ["The remaining notes are on the crystal's structure and ground state.", "The crystal's relaxation moved far from the starting structure.", "Spin–orbit coupling narrows the gap in r²SCAN little, if at all. In our tests on such compounds of Pb, Bi or Po, that gap was typically 20 to 30% narrower than HSE06's, which may itself be too wide."]}, "run_times": {"this_property": ["Our DFT code, r²SCAN single point with Bader charges (20 atoms, 192 k-points): 54 s on 16 vCPUs (Intel Xeon)."]}}